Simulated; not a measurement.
{"material": "I4/mcm Mo₂B(101) on R3m MoS₂(0001)", "family": "metals on semiconductors and insulators", "design": {"substrate": "MoS2 R3m", "film": "Mo2B", "fit": 1}, "method": "One abrupt interface between two stoichiometric slabs in vacuum, at 0 K, with the film strained to the substrate. Indices are on the axes of each space group's standard setting. Each crystal was relaxed beforehand in r²SCAN+rVV10 in VASP. The learned potential PET-MAD ranked its faces and endings, and with D3 chose the arrangement, and but for magnetic metals and some other magnets set the film's thinning and inner displacements and each slab's far face, which DFT holds as they are. r²SCAN+rVV10 in our DFT code (PAW, 480 eV, dipole correction) relaxed up to 6 Å on each side of the interface, and the same atoms of each slab alone, for up to three pairs of endings. The values are those of the pair with the highest work of separation less the cost of its two cuts, which is the potential's less what the bare slabs gain in DFT. Band edges are those of the unstrained bulk crystals in HSE06, plus any spin–orbit shift from r²SCAN in VASP, lined up by the atoms' potentials in each slab's middle, and followed to the interface along any field there.", "check_against_measurements": {"summary": "The barriers were compared with published measurements on 249 pairs, whatever face was measured and with a pair's two barriers related by its measured gap, and were 0.45 eV off for electrons and 0.53 for holes (root mean square), with the largest misses on wide gaps. Their differences between two substrates under one metal beat predicting none, though for electrons only narrowly without the gaps of over 5 eV, but those between two metals on one substrate didn't: they were 0.44 eV off against 0.38, though 70% of those measured at 0.2 eV or more had the right sign. The works were compared with those of 62 pairs, mostly from liquid drops on ceramics or glass and then raised by 28% (the median by which the solid metals' calculated surface energies exceed their liquids' measured surface tensions), and were 0.76 J/m² too high on average, most of all on nitrides, SiC and diamond, and their differences were worse than predicting none (1.04 against 0.54 J/m²). The dipole is unchecked. Where two metals' barriers were calculated to differ by 0.65 eV or more, the measured difference was typically a third of that, so a ranking of metals is the calculation's, and may not hold in real contacts. The 25 electron barriers that were calculated at 0.6 eV or less, with 1.5 eV or more for holes, were 0.5 eV too low on average. About a fifth of the library was added after this comparison: most of its magnets, ordered alloys and semimetals, every crystal of over 24 atoms, and those with Pr, Nd or a noble gas. Eleven electron barriers with those metals, seven of them Cr's, were then 0.77 eV off, or 0.43 without Cr on BN, which was 2.2 eV too low. Three more were stopped unfinished.", "properties": {"electron barrier": {"bar": "missed, with an error in a change of substrate of 0.63 eV, against a bar of 0.40 and 1.31 for predicting no change", "least_change_taken_as_resolved": "0.65 eV"}, "hole barrier": {"bar": "missed, with an error in a change of substrate of 0.80 eV, against a bar of 0.40 and 1.71 for predicting no change", "least_change_taken_as_resolved": "0.8 eV"}}, "failed": {"a barrier's change between two metals on one substrate": "an error of 0.44 eV, against a bar of 0.40 and 0.38 for predicting no change", "work of separation": "an error in a change of 1.04 J/m², against a bar of 0.45 and 0.54 for predicting no change"}}, "known_limit": "Against measurements of liquid metals on crystals with a gap, this method's works of separation did worse than predicting no change. They are those of ideal, clean faces, and can be many times the measured ones, above all on diamond, SiC and nitrides. Our DFT code often warns that a k-mesh, which is shifted off Γ, lacks the crystal's symmetry. For 107 bulk crystals with that warning, the HSE06 gaps were within 0.1 eV of VASP's. Its effect on the slabs is untested.", "warnings": ["Nothing tests how far the two crystals would react in time, or whether this interface could be grown. Other faces, endings or oxygen contents can give very different values."], "substrate": {"formula": "MoS2", "space_group": "R3m", "lattice_lengths_A": [3.178, 3.178, 18.608], "face": "(0001)", "cells_in_the_ending": 1, "outer_planes_before_relaxing": "S, Mo at 1.6 Å", "on_the_relaxed_bare_face": "each element's outermost atom lies at a depth of 0.0 Å for S and 1.6 Å for Mo", "hse06_gap_eV": 1.41, "r2scan_rvv10_gap_without_spin_orbit_coupling_eV": 1.02, "spin_orbit_coupling_included": true, "bare_ionisation_energy_eV": 5.74, "bare_electron_affinity_eV": 4.33}, "film": {"formula": "Mo2B", "space_group": "I4/mcm", "lattice_lengths_A": [5.533, 5.533, 4.753], "face": "(101)", "cells_in_the_ending": 1, "outer_planes_before_relaxing": "MoB, Mo at 0.6 Å, MoB at 1.9 Å, Mo at 2.4 Å", "on_the_relaxed_bare_face": "each element's outermost atom lies at a depth of 0.0 Å for Mo and 0.3 Å for B", "note": "The lattice lengths are the unstrained crystal's, and the bare levels the strained film's.", "bare_work_function_eV": 4.11}, "fit": "3 cells of Mo₂B(101) on 7 of MoS₂(0001), with [010] along [10-10], in 61.2 Å² and 147 atoms; the film is strained by +1.6% and −0.5% in the plane and −0.3% along its normal", "values": {"electron_barrier_eV": 0.52, "hole_barrier_eV": 0.89, "work_of_separation_J_per_m2": 1.53, "shortest_distance_across_A": 2.36, "interface_dipole_eV": -0.74}, "standard_errors": {}, "definitions": {"electron_barrier_eV": "The substrate's conduction edge less the Fermi level.", "hole_barrier_eV": "The Fermi level less the substrate's valence edge.", "work_of_separation_J_per_m2": "The energy to part the interface into two relaxed slabs, with the film still strained.", "shortest_distance_across_A": "The shortest distance between an atom of the substrate and one of the film.", "interface_dipole_eV": "How far joining raises the film's levels against the substrate's, from where a common vacuum level puts them."}, "search": ["the learned potential PET-MAD, with D3's dispersion, relaxed 32 placings, and has a work of separation of 1.67 J/m² for this one", "MoS₂ ends, before relaxing and in one cell of its face, in S, Mo at 1.6 Å", "Mo₂B ends, before relaxing and in one cell of its face, in MoB, Mo at 0.6 Å, MoB at 1.9 Å, Mo at 2.4 Å"], "other_endings": [], "bonding": "shortest distance across 2.36 Å (Mo–S, the film's atom first); contacts within 1.17 times their covalent radii and 0.7 Å of both atoms' shortest: Mo–S 11.4 per nm² at 2.36–2.86 Å", "structure": {"cell_A": [[0.0, 5.504, 0.0], [-11.121, -2.752, 0.0], [0.0, 0.0, 48.0]], "symbols": "S Mo S S Mo S S Mo S S Mo S S Mo S S Mo S S Mo S S Mo S S Mo S S Mo S S Mo S S Mo S S Mo S S Mo S S Mo S S Mo S S Mo S S Mo S S Mo S S Mo S S Mo S S Mo S S Mo S S Mo S S Mo S S Mo S S Mo S S Mo S Mo B Mo Mo B Mo Mo B Mo Mo B Mo Mo B Mo Mo B Mo Mo B Mo Mo B Mo Mo B Mo Mo B Mo Mo B Mo Mo B Mo Mo B Mo Mo B Mo Mo B Mo Mo B Mo Mo B Mo Mo B Mo Mo B Mo Mo B Mo Mo B Mo", "substrate_atoms": 84, "positions_from_the_learned_potential_A": [[-7.95, 0.93, 6.59], [-7.95, 2.76, 8.15], [-7.95, 0.93, 9.7], [-9.53, 0.0, 12.74], [-9.53, 1.83, 14.29], [-9.53, 0.0, 15.84], [-9.53, 1.83, 18.94], [-7.94, 0.92, 20.49], [-9.53, 1.83, 22.05], [-7.95, 0.94, 25.08], [-7.96, 2.74, 26.67], [-7.85, 0.91, 28.27], [-4.77, 0.93, 6.59], [-4.77, 2.76, 8.15], [-4.77, 0.93, 9.7], [-6.36, 0.0, 12.74], [-6.36, 1.83, 14.29], [-6.36, 0.0, 15.84], [-6.36, 1.83, 18.94], [-4.77, 0.92, 20.49], [-6.36, 1.83, 22.05], [-4.76, 0.92, 25.03], [-4.75, 2.77, 26.59], [-4.71, 0.9, 28.11], [-6.36, 3.68, 6.59], [-6.36, 0.01, 8.15], [-6.36, 3.68, 9.7], [-7.94, 2.75, 12.74], [-7.94, -0.92, 14.29], [-7.94, 2.75, 15.84], [-7.94, -0.92, 18.94], [-6.36, 3.67, 20.49], [-7.94, -0.92, 22.05], [-6.39, 3.66, 25.06], [-6.36, 0.01, 26.59], [-6.34, 3.72, 28.16], [-1.59, 0.93, 6.59], [-1.59, 2.76, 8.15], [-1.59, 0.93, 9.7], [-3.18, 0.0, 12.74], [-3.18, 1.83, 14.29], [-3.18, 0.0, 15.84], [-3.18, 1.83, 18.94], [-1.59, 0.92, 20.49], [-3.18, 1.83, 22.05], [-1.57, 0.9, 24.98], [-1.63, 2.73, 26.55], [-1.61, 0.93, 28.1], [-3.18, 3.68, 6.59], [-3.18, 0.01, 8.15], [-3.18, 3.68, 9.7], [-4.77, 2.75, 12.74], [-4.77, -0.92, 14.29], [-4.77, 2.75, 15.84], [-4.77, -0.92, 18.94], [-3.18, 3.67, 20.49], [-4.77, -0.92, 22.05], [-3.19, 3.64, 24.98], [-3.14, -0.05, 26.55], [-3.16, 3.65, 28.21], [-9.53, -1.83, 6.59], [-9.54, 0.01, 8.15], [-9.53, -1.82, 9.7], [-0.0, 0.0, 12.74], [-0.0, 1.83, 14.29], [-11.12, -2.75, 15.84], [-0.0, 1.83, 18.94], [-9.53, -1.83, 20.49], [-11.12, -0.92, 22.05], [-9.5, -1.82, 25.09], [-9.47, -0.01, 26.67], [-9.6, -1.85, 28.34], [-0.0, 3.68, 6.59], [-0.0, 0.01, 8.15], [-0.0, 3.68, 9.7], [-1.59, 2.75, 12.74], [-1.59, 4.59, 14.29], [-1.59, 2.75, 15.84], [-1.59, 4.59, 18.94], [-0.0, 3.67, 20.49], [-1.59, 4.59, 22.05], [-11.08, 0.9, 25.06], [-0.01, 0.03, 26.57], [-0.04, 3.68, 28.13], [-8.79, 0.89, 41.41], [-7.15, 2.56, 41.11], [-9.48, -2.02, 40.96], [-7.29, -1.04, 39.8], [-5.92, 2.56, 39.59], [-8.02, 1.61, 39.17], [-9.39, -1.96, 38.01], [-0.41, 5.33, 37.63], [-6.38, 3.5, 37.42], [-7.84, 1.66, 36.2], [-10.04, 2.6, 35.91], [-8.53, -1.09, 35.62], [-6.28, 3.51, 34.38], [-8.54, 2.58, 34.19], [-10.67, -1.96, 33.84], [-8.34, -1.15, 32.65], [-6.78, 2.56, 32.17], [-9.09, 1.72, 32.04], [-10.55, -1.99, 30.76], [-5.55, 2.56, 30.77], [-7.63, 3.53, 30.25], [-1.37, 0.89, 41.41], [-10.86, -0.19, 41.11], [-2.07, 3.48, 40.96], [-11.0, 1.71, 39.8], [-9.63, -0.19, 39.59], [-0.61, 1.61, 39.17], [-1.97, 3.55, 38.01], [-4.11, 2.58, 37.63], [-10.09, 0.75, 37.42], [-0.43, 1.66, 36.2], [-2.63, 2.6, 35.91], [-1.12, 4.41, 35.62], [-9.98, 0.75, 34.42], [-1.13, 2.58, 34.19], [-3.29, 3.53, 33.82], [-0.96, 4.39, 32.71], [-10.47, -0.2, 32.29], [-1.65, 1.72, 32.04], [-3.16, 3.52, 30.71], [-9.24, -0.16, 30.85], [-0.17, 3.56, 30.43], [-5.08, 3.64, 41.41], [-3.44, -0.19, 41.11], [-5.77, 0.73, 40.96], [-3.59, 1.71, 39.8], [-2.22, -0.19, 39.59], [-4.31, 4.36, 39.17], [-5.68, 0.8, 38.01], [-7.82, -0.17, 37.63], [-2.67, 0.75, 37.42], [-4.14, 4.41, 36.2], [-6.34, -0.16, 35.91], [-4.82, 1.66, 35.62], [-2.58, 0.76, 34.4], [-4.82, -0.17, 34.16], [-6.97, 0.79, 33.82], [-4.66, 1.61, 32.61], [-3.06, -0.2, 32.23], [-5.37, -1.04, 31.99], [-6.97, 0.73, 30.75], [-1.8, -0.18, 30.83], [-3.85, 0.85, 30.33]], "relaxed_positions_A": [[-7.95, 0.93, 6.59], [-7.95, 2.76, 8.15], [-7.95, 0.93, 9.7], [-9.53, 0.0, 12.74], [-9.53, 1.83, 14.29], [-9.53, 0.0, 15.84], [-9.53, 1.83, 18.94], [-7.94, 0.92, 20.49], [-9.53, 1.83, 22.05], [-7.97, 0.96, 25.12], [-7.97, 2.75, 26.72], [-7.85, 0.9, 28.31], [-4.77, 0.93, 6.59], [-4.77, 2.76, 8.15], [-4.77, 0.93, 9.7], [-6.36, 0.0, 12.74], [-6.36, 1.83, 14.29], [-6.36, 0.0, 15.84], [-6.36, 1.83, 18.94], [-4.77, 0.92, 20.49], [-6.36, 1.83, 22.05], [-4.78, 0.95, 25.06], [-4.76, 2.79, 26.62], [-4.73, 0.92, 28.13], [-6.36, 3.68, 6.59], [-6.36, 0.01, 8.15], [-6.36, 3.68, 9.7], [-7.94, 2.75, 12.74], [-7.94, -0.92, 14.29], [-7.94, 2.75, 15.84], [-7.94, -0.92, 18.94], [-6.36, 3.67, 20.49], [-7.94, -0.92, 22.05], [-6.41, 3.67, 25.11], [-6.37, 0.03, 26.61], [-6.36, 3.74, 28.19], [-1.59, 0.93, 6.59], [-1.59, 2.76, 8.15], [-1.59, 0.93, 9.7], [-3.18, 0.0, 12.74], [-3.18, 1.83, 14.29], [-3.18, 0.0, 15.84], [-3.18, 1.83, 18.94], [-1.59, 0.92, 20.49], [-3.18, 1.83, 22.05], [-1.59, 0.93, 25.0], [-1.63, 2.74, 26.57], [-1.64, 0.95, 28.14], [-3.18, 3.68, 6.59], [-3.18, 0.01, 8.15], [-3.18, 3.68, 9.7], [-4.77, 2.75, 12.74], [-4.77, -0.92, 14.29], [-4.77, 2.75, 15.84], [-4.77, -0.92, 18.94], [-3.18, 3.67, 20.49], [-4.77, -0.92, 22.05], [-3.2, 3.66, 25.03], [-3.16, -0.02, 26.56], [-3.18, 3.66, 28.23], [-9.53, -1.83, 6.59], [-9.54, 0.01, 8.15], [-9.53, -1.82, 9.7], [0.0, 0.0, 12.74], [0.0, 1.83, 14.29], [-11.12, -2.75, 15.84], [0.0, 1.83, 18.94], [-9.53, -1.83, 20.49], [-11.12, -0.92, 22.05], [-9.51, -1.8, 25.13], [-9.48, 0.0, 26.7], [-9.65, -1.83, 28.35], [-0.0, 3.68, 6.59], [-0.0, 0.01, 8.15], [-0.0, 3.68, 9.7], [-1.59, 2.75, 12.74], [-1.59, 4.59, 14.29], [-1.59, 2.75, 15.84], [-1.59, 4.59, 18.94], [0.0, 3.67, 20.49], [-1.59, 4.59, 22.05], [-11.08, 0.92, 25.1], [-0.03, 0.05, 26.6], [-0.04, 3.72, 28.13], [-8.76, 0.87, 41.46], [-7.13, 2.55, 41.17], [-9.46, -2.04, 41.01], [-7.27, -1.06, 39.85], [-5.9, 2.54, 39.64], [-8.0, 1.59, 39.22], [-9.37, -1.98, 38.06], [-0.38, 5.31, 37.68], [-6.36, 3.48, 37.47], [-7.82, 1.64, 36.25], [-10.02, 2.58, 35.96], [-8.51, -1.11, 35.67], [-6.27, 3.48, 34.42], [-8.54, 2.56, 34.24], [-10.66, -1.97, 33.88], [-8.35, -1.16, 32.71], [-6.77, 2.56, 32.22], [-9.08, 1.7, 32.08], [-10.5, -2.0, 30.83], [-5.52, 2.55, 30.8], [-7.56, 3.52, 30.3], [-1.35, 0.87, 41.46], [-10.83, -0.21, 41.17], [-2.04, 3.46, 41.01], [-10.98, 1.69, 39.85], [-9.61, -0.21, 39.64], [-0.58, 1.59, 39.22], [-1.95, 3.53, 38.06], [-4.09, 2.56, 37.68], [-10.06, 0.73, 37.47], [-0.41, 1.64, 36.25], [-2.61, 2.58, 35.96], [-1.09, 4.4, 35.67], [-9.97, 0.73, 34.45], [-1.12, 2.57, 34.23], [-3.26, 3.52, 33.87], [-0.98, 4.37, 32.73], [-10.47, -0.22, 32.34], [-1.64, 1.7, 32.06], [-3.17, 3.52, 30.8], [-9.19, -0.19, 30.87], [-0.15, 3.53, 30.48], [-5.06, 3.62, 41.46], [-3.42, -0.21, 41.17], [-5.75, 0.71, 41.01], [-3.56, 1.69, 39.85], [-2.19, -0.21, 39.64], [-4.29, 4.34, 39.22], [-5.66, 0.78, 38.06], [-7.8, -0.19, 37.68], [-2.65, 0.73, 37.47], [-4.12, 4.39, 36.25], [-6.31, -0.18, 35.96], [-4.8, 1.64, 35.67], [-2.57, 0.74, 34.44], [-4.83, -0.19, 34.21], [-6.96, 0.79, 33.86], [-4.67, 1.6, 32.66], [-3.06, -0.19, 32.28], [-5.37, -1.05, 32.03], [-6.97, 0.7, 30.81], [-1.78, -0.19, 30.84], [-3.83, 0.86, 30.37]], "largest_force_eV_per_A": 0.065}, "run_times": ["structure search with the learned potential PET-MAD and D3 (147 atoms): 256 s on 16 vCPUs (AMD EPYC).", "r²SCAN+rVV10 potentials and edges of a bulk crystal in our DFT code (3 atoms): 9 s on 16 vCPUs (AMD EPYC).", "HSE06 band edges of a bulk crystal in our DFT code (3 atoms): 17 s on 16 vCPUs (AMD EPYC).", "r²SCAN+rVV10 relaxation of a slab in our DFT code, 3 runs (63 to 147 atoms): 75 to 397 s each on 16 vCPUs (Intel Xeon).", "r²SCAN+rVV10 single point of a slab in our DFT code (147 atoms): 264 s on 60 vCPUs (Intel Xeon).", "r²SCAN+rVV10 single point of a slab in our DFT code, 2 runs (63 to 84 atoms): 79 to 125 s each on 16 vCPUs (Intel Xeon)."]}